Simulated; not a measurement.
{"series": "Adsorption of the methylsilanes on hydroxylated monoclinic HfO₂(-111), with 2.3 terminal OH, 2.3 bridging OH and 2.3 H₂O per nm²", "what_changes": "the number of methyl groups", "about": "These values are gathered from the members' own records, and the series may have further members that aren't given here. A pair of members is compared in the methods that have both. The methods disagree on it if two put it in opposite orders, each by more than any stated margin, and it's otherwise too close to tell if one is within that margin. Signs are counted likewise. A percentage is null where the mean size is within the margin. Agreement between methods doesn't show that they're right.", "quantities": [{"quantity": "adsorption energy, in eV", "methods_and_checks": ["Plane-wave PAW DFT, with one adsorbate in a periodic slab's cell. A learned potential proposed the poses, r²SCAN+rVV10 relaxed the best, and the other functionals took its lowest structure, which they relaxed again on metals and left as it was elsewhere, so another form may be lower in them. Each value is for the lowest structure found in which the adsorbate stays whole, counted from the clean slab and the free adsorbate, and is negative for binding. A member that reacted in every start, or in effect in its lowest structure, is missing. Reactions weren't searched for and no barrier was calculated, so a member with no remark on a lower product may be only metastable too. Members can also differ in their cell, as each one's coverage shows, and unlike surfaces in their slab's thickness and in how fully they're ended."], "members": [{"member": "SiH4", "note": "0.8 per nm²; H partly bonded to the surface's Hf at 2.42 Å; its class is unchecked against measurements", "r²SCAN+rVV10": -0.38, "rev-vdW-DF2": -0.29, "RPBE-D3": -0.31, "HSE06-D3": -0.45, "ωB97M-V": -0.41}, {"member": "SiHMe3", "note": "0.8 per nm²; H bonded to the surface's Hf at 2.26 Å; its class is unchecked against measurements", "r²SCAN+rVV10": -0.69, "rev-vdW-DF2": -0.56, "RPBE-D3": -0.63, "HSE06-D3": -0.8, "ωB97M-V": -0.7}, {"member": "SiMe4", "note": "0.8 per nm²; C partly bonded to the surface's Hf at 3.07 Å; its class is unchecked against measurements", "r²SCAN+rVV10": -0.55, "rev-vdW-DF2": -0.41, "RPBE-D3": -0.5, "HSE06-D3": -0.63, "ωB97M-V": -0.57}], "agreement": {"margin": 0.05, "all methods": {"on_each_member's_sign": {"agree": 3, "disagree": 0}, "on_each_pair's_order": {"agree": 3, "disagree": 0}}, "rev-vdW-DF2 against r²SCAN+rVV10": {"on_each_member's_sign": {"agree": 3, "disagree": 0}, "on_each_pair's_order": {"agree": 3, "disagree": 0}, "mean_difference": 0.12, "mean_absolute_difference_as_percent_of_the_mean_size": 22.2, "mean_absolute_difference_in_changes_between_members_as_percent_of_their_mean_size": 16.1}, "RPBE-D3 against r²SCAN+rVV10": {"on_each_member's_sign": {"agree": 3, "disagree": 0}, "on_each_pair's_order": {"agree": 3, "disagree": 0}, "mean_difference": 0.06, "mean_absolute_difference_as_percent_of_the_mean_size": 11.1, "mean_absolute_difference_in_changes_between_members_as_percent_of_their_mean_size": 6.5}, "HSE06-D3 against r²SCAN+rVV10": {"on_each_member's_sign": {"agree": 3, "disagree": 0}, "on_each_pair's_order": {"agree": 3, "disagree": 0}, "mean_difference": -0.0867, "mean_absolute_difference_as_percent_of_the_mean_size": 16.0, "mean_absolute_difference_in_changes_between_members_as_percent_of_their_mean_size": 12.9}, "ωB97M-V against r²SCAN+rVV10": {"on_each_member's_sign": {"agree": 3, "disagree": 0}, "on_each_pair's_order": {"agree": 3, "disagree": 0}, "mean_difference": -0.02, "mean_absolute_difference_as_percent_of_the_mean_size": 3.7, "mean_absolute_difference_in_changes_between_members_as_percent_of_their_mean_size": 6.5}}}]}